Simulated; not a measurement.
{"series": "Local modes of an interstitial Cl paired with another defect, in silicon", "what_changes": "the partner, with the pair's charge", "about": "These values are gathered from the members' own records, and the series may have further members that aren't given here. A pair of members is compared in the methods that have both. The methods disagree on it if two put it in opposite orders, each by more than any stated margin, and it's otherwise too close to tell if one is within that margin. Signs are counted likewise. A percentage is null where the mean size is within the margin. Agreement between methods doesn't show that they're right.", "quantities": [{"quantity": "the harmonic wavenumber of the highest local vibrational mode of the defect's light atoms and their neighbours, in cm⁻¹", "methods_and_checks": ["Plane-wave PAW DFT in VASP, by finite displacements, in cells of 64 to 224 sites. Each method relaxes the defect itself, on one fixed lattice. A mode counts as local only outside the host's phonon bands, so a defect with none may still vibrate faster than one whose mode lies in a gap between them. Another method's value is for the mode that is highest in r²SCAN, though it may not be that method's own highest. It's r²SCAN's value times their ratio, which may be from a smaller cell or fewer k-points. A small v is a vacancy. For modes of heavier atoms, r²SCAN passed a check against 45 measured lines in semiconductors, with none in an oxide. It found no mode for one. Its harmonic values of the rest were 2.0% off on average and 9% at worst, and its changes between defects in one host were 8% off, with the right sign in 269 of the 270 that were over 3%. HSE06 was about 2% off, and PBEsol and RPBE 3 to 4% too low."], "members": [{"member": "S_Si–Cl_i(+1)", "note": "In r²SCAN it lies 11% above the host's phonon bands. The light atom with the largest share is Cl (54%), which is nearest to Si at 2.05 Å.", "r²SCAN": 574.0, "HSE06": 570.0, "PBEsol": 523.0, "RPBE": 535.0}, {"member": "Ge_Si–Cl_i(+1)", "note": "In r²SCAN it lies 3% above the host's phonon bands. The light atom with the largest share is Cl (13%), which is nearest to Si at 2.14 Å and Si at 2.14 Å. It's sensitive to the cell's size.", "r²SCAN": 533.0, "PBEsol": 517.0, "RPBE": 524.0}, {"member": "As_Si–Cl_i(0)", "note": "In r²SCAN it lies 5% above the host's phonon bands. The light atom with the largest share is Cl (39%), which is nearest to Si at 2.06 Å.", "r²SCAN": 547.0, "HSE06": 555.0, "PBEsol": 522.0, "RPBE": 527.0}, {"member": "Se_Si–Cl_i(+1)", "note": "In r²SCAN it lies 8% above the host's phonon bands. The light atom with the largest share is Cl (46%), which is nearest to Si at 2.05 Å.", "r²SCAN": 559.0, "HSE06": 563.0, "PBEsol": 528.0, "RPBE": 536.0}, {"member": "Se_Si–Cl_i(0)", "note": "In r²SCAN it lies 8% above the host's phonon bands. The light atom with the largest share is Cl (45%), which is nearest to Si at 2.05 Å. A small gap between its levels may soften it.", "r²SCAN": 559.0, "HSE06": 564.0, "PBEsol": 527.0, "RPBE": 535.0}, {"member": "Sb_Si–Cl_i(0)", "note": "In r²SCAN it lies 3% above the host's phonon bands. The light atom with the largest share is Cl (14%), which is nearest to Si at 2.08 Å and Sb at 2.69 Å. It's sensitive to the cell's size.", "r²SCAN": 534.0, "PBEsol": 519.0, "RPBE": 526.0}, {"member": "Te_Si–Cl_i(+1)", "note": "In r²SCAN it lies 5% above the host's phonon bands. The light atom with the largest share is Cl (29%), which is nearest to Si at 2.07 Å and Te at 2.72 Å. It's sensitive to the cell's size.", "r²SCAN": 544.0, "PBEsol": 521.0, "RPBE": 527.0}, {"member": "Bi_Si–Cl_i(0)", "note": "In r²SCAN it lies 3% above the host's phonon bands. It's mostly a motion of the atoms about the light ones. It's sensitive to the cell's size.", "r²SCAN": 533.0, "PBEsol": 519.0, "RPBE": 526.0}], "agreement": {"margin": 10.0, "all methods": {"on_each_member's_sign": {"agree": 8, "disagree": 0}, "on_each_pair's_order": {"agree": 1, "disagree": 0, "too_close_to_tell": 27}}, "PBEsol against r²SCAN": {"on_each_member's_sign": {"agree": 8, "disagree": 0}, "on_each_pair's_order": {"agree": 1, "disagree": 0, "too_close_to_tell": 27}, "mean_difference": -25.9, "mean_absolute_difference_as_percent_of_the_mean_size": 4.7, "mean_absolute_difference_in_changes_between_members_as_percent_of_their_mean_size": 79.0}, "RPBE against r²SCAN": {"on_each_member's_sign": {"agree": 8, "disagree": 0}, "on_each_pair's_order": {"agree": 3, "disagree": 0, "too_close_to_tell": 25}, "mean_difference": -18.4, "mean_absolute_difference_as_percent_of_the_mean_size": 3.4, "mean_absolute_difference_in_changes_between_members_as_percent_of_their_mean_size": 70.5}, "HSE06 against r²SCAN": {"on_each_member's_sign": {"agree": 4, "disagree": 0}, "on_each_pair's_order": {"agree": 1, "disagree": 0, "too_close_to_tell": 5}, "mean_difference": 3.25, "mean_absolute_difference_as_percent_of_the_mean_size": 0.9, "mean_absolute_difference_in_changes_between_members_as_percent_of_their_mean_size": 45.7}}}]}